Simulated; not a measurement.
{"property": "the segregation of a surface solute to a step, and its effect on the step's energy", "crystal": "fcc Ni", "terrace": "(111)", "step": "the A step (close-packed, with a square microfacet)", "guest": "Cd", "series": ["Solutes at the A step (close-packed, with a square microfacet) on Ni(111), by the guest", "Cd as a solute at steps, by the surface and its step"], "method": "Plane-wave PAW DFT in VASP 6.6.1, in r²SCAN+rVV10, PBEsol and RPBE, with the datasets Ni and Cd (made for PBE), a cutoff of 400 eV and 0.3 eV of first-order Methfessel–Paxton smearing, from which the energies are extrapolated to none. In rVV10, b is 11.95. PBEsol relaxed the atoms, keeping their symmetry, until no force passed 0.020 eV/Å, with rough real-space projectors and 8 k-points in the whole zone. Each method's energy is a single point on that structure, stretched to the method's own bulk lattice, on 21 k-points in PBEsol and as dense a mesh in the others. The host began ferromagnetic, with collinear spins. The guest began with no moment. The guest's moment is that within its PAW sphere, and is positive along the magnetisation. There is no spin–orbit, zero-point or thermal term. No reconstruction was tried, though some real faces and edges have one. The slab is a (557) vicinal face of 84 atoms, about 5 layers thick with its lowest 42 atoms held, whose terraces are 12.0 Å wide. It has one guest in each 7.3 Å along the steps. All sites share that cell and k-mesh, and the single points have a dipole correction.", "definitions": "The guest took the place of one Ni atom in the top layer: in the terrace's middle, in the step's edge, or in its foot, which is the lower terrace's first bare row. It was also added against the step, where the next row would begin, and in each sort of hollow in the terrace's middle. Those slabs have one more Ni atom, which is counted at the bulk metal's energy, as if it came from a kink. Deeper sites, kinks and pairs of guests weren't tried, and any of them may lie lower. The binding is the lowest energy in the terrace's middle less the lowest at the step, so a positive one means that the guest gathers at steps. The ratio of occupancies is the Boltzmann factor of that alone, for dilute guests in equilibrium. The change in the step's energy is for moving one guest from the terraces to each 7.3 Å of step. Distances are PBEsol's, with the edge and the terrace's plane taken at the unrelaxed sites, and neighbours' coordinates are along the step, across it towards the lower terrace, and up from the terrace. A change in the work function is from the clean slab's, is converged only to about 0.04 eV, and is left out where a run's density hadn't settled enough for that.", "known_errors": "This method missed our check against 30 observations of whether a guest gathers at steps, which asked it to beat always guessing steps. The sign of r²SCAN+rVV10's binding was right in 27 of the 29 that it was run on, and PBEsol's and RPBE's in 28 of 30, exactly as many as by that guess. Every wrong sign was that of a binding within about 0.06 eV of zero, and r²SCAN+rVV10's for Fe in Pt compared unlike magnetic states. The test is weak: only two of the observed guests stay on terraces, several were seen as rows and not as single atoms, and it doesn't test the binding's size. Those counts are for our usual k-mesh. On a denser one, r²SCAN+rVV10's binding of S on Cu(100) goes from just under zero to 0.02 eV, which makes that sign wrong too. The cell's size is the largest numerical error that we found. In PBEsol tests of guests on Cu, Mo and Ru, terraces about 1.5 times as wide moved the binding by 0.01 to 0.12 eV, which is 5 to 40% of those over 0.1 eV. From five to seven layers, that of Cu in Mo ranged from 0.30 to 0.35 eV. From five to eight, that of In in Cu fell from 0.13 to 0.09 eV, though on a denser k-mesh only from 0.11 to 0.10. Denser meshes moved four guests' bindings by at most 0.02 eV (17%), but that of S on a thinner slab of Cu(100) from 0.03 to 0.06 eV. For 40 guests on Cu and Ag that we chose for their sensitivity to the mesh, one 1.4 times as dense each way as our usual one moved the bindings by a median of 0.03 eV and by at most 0.05 eV, and those over 0.1 eV by 4 to 30%. On Al, a mesh 1.7 times as dense each way as our usual one moved them by up to 0.05 eV, which took that of Ag from 0.25 to 0.20 eV (20%). Relaxing in each method moved those of In and O on Cu, which have no spin, by under 0.01 eV (5%). In r²SCAN+rVV10 it lowered that of Mo in Cu, whose moment differs between methods, by 0.03 eV (19%). Randomly moved starts found no lower site in four cases.", "binding_to_the_step_eV": {"r²SCAN+rVV10": 0.44, "PBEsol": 0.36, "RPBE": 0.38}, "agreement": "The methods agree on its sign, and their range is 20% of their mean.", "energies_relative_to_that_in_the_terrace_eV": {"in the edge": {"r²SCAN+rVV10": -0.39, "PBEsol": -0.34, "RPBE": -0.31}, "in the foot": {"r²SCAN+rVV10": 0.31, "PBEsol": 0.39, "RPBE": 0.36}, "added against the step": {"r²SCAN+rVV10": -0.44, "PBEsol": -0.36, "RPBE": -0.38}, "added on the terrace": {"r²SCAN+rVV10": 0.17, "PBEsol": 0.26, "RPBE": 0.03}}, "lowest_at_the_step": {"r²SCAN+rVV10": "added against the step, or in the edge, within 0.05 eV", "PBEsol": "added against the step, or in the edge, within 0.05 eV", "RPBE": "added against the step"}, "check_of_the_k_mesh": "On the relaxations' mesh, which is about 1.5 times as coarse each way, PBEsol's binding changes by +0 meV (0%), and its energies relative to the terrace by up to 10 meV. The values' own mesh usually errs by much less.", "log10_of_the_ratio_of_the_best_step_site's_occupancy_to_the_best_terrace_site's": {"25 °C": {"r²SCAN+rVV10": 7.4, "PBEsol": 6.1, "RPBE": 6.4}, "200 °C": {"r²SCAN+rVV10": 4.7, "PBEsol": 3.8, "RPBE": 4.0}, "400 °C": {"r²SCAN+rVV10": 3.3, "PBEsol": 2.7, "RPBE": 2.8}}, "change_in_the_step's_energy_at_this_coverage_meV_per_ang": {"r²SCAN+rVV10": -60, "PBEsol": -49, "RPBE": -50}, "clean_step_energy_from_thicker_slabs_meV_per_ang": {"r²SCAN+rVV10": 192, "PBEsol": 181, "RPBE": 143}, "sites": [{"site": 1, "place": "in the terrace", "nearest_atoms": "6 Ni of the terrace at 2.59 to 2.60 Å and 3 Ni beneath the surface at 3.00 Å", "above_the_terrace's_plane_ang": 0.68, "energy_relative_to_that_in_the_terrace_eV": {"r²SCAN+rVV10": 0.0, "PBEsol": 0.0, "RPBE": 0.0}, "change_in_the_work_function_eV": {"PBEsol": -0.11}, "moment_muB": {"r²SCAN+rVV10": 0.0, "PBEsol": 0.0, "RPBE": 0.0}, "neighbours_from_the_guest_ang": ["Ni 2.49 0.00 -0.72", "Ni -2.49 0.00 -0.72", "Ni -1.25 -2.17 -0.70", "Ni 1.25 -2.17 -0.70", "Ni -1.25 2.16 -0.72", "Ni 1.25 2.16 -0.72", "Ni -1.21 -0.71 -2.65", "Ni 1.21 -0.71 -2.65", "Ni 0.00 1.40 -2.65"]}, {"site": 2, "place": "in the edge", "nearest_atoms": "2 Ni of the edge at 2.57 Å, 1 Ni of the foot at 2.65 Å, 2 Ni of the terrace at 2.70 Å and 2 Ni beneath the surface at 2.76 Å", "beyond_the_edge_ang": 0.21, "above_the_edge_ang": 0.32, "energy_relative_to_that_in_the_terrace_eV": {"r²SCAN+rVV10": -0.39, "PBEsol": -0.34, "RPBE": -0.31}, "change_in_the_work_function_eV": {"PBEsol": -0.13}, "moment_muB": {"r²SCAN+rVV10": 0.0, "PBEsol": 0.0, "RPBE": 0.0}, "neighbours_from_the_guest_ang": ["Ni 2.51 -0.33 -0.42", "Ni -2.51 -0.33 -0.42", "Ni 0.00 1.26 -2.33", "Ni 1.23 -2.38 -0.36", "Ni -1.23 -2.38 -0.36", "Ni 1.21 -0.89 -2.32", "Ni -1.21 -0.89 -2.32"]}, {"site": 3, "place": "in the foot", "nearest_atoms": "1 Ni of the edge at 2.45 Å, 2 Ni of the terrace at 2.52 Å, 2 Ni of the foot at 2.58 Å and 3 Ni beneath the surface at 2.70 to 2.92 Å", "beyond_the_edge_ang": 1.6, "above_the_edge_ang": -1.32, "energy_relative_to_that_in_the_terrace_eV": {"r²SCAN+rVV10": 0.31, "PBEsol": 0.39, "RPBE": 0.36}, "change_in_the_work_function_eV": {"PBEsol": -0.01}, "moment_muB": {"r²SCAN+rVV10": 0.0, "PBEsol": 0.0, "RPBE": 0.0}, "neighbours_from_the_guest_ang": ["Ni 0.00 -1.97 1.47", "Ni 1.28 2.04 -0.73", "Ni -1.28 2.04 -0.73", "Ni 2.49 -0.15 -0.66", "Ni -2.49 -0.15 -0.66", "Ni 1.22 -2.31 -0.67", "Ni -1.22 -2.31 -0.67", "Ni 0.00 1.22 -2.65", "Ni 1.22 -0.89 -2.65", "Ni -1.22 -0.89 -2.65", "Ni 2.43 -1.71 1.24", "Ni -2.43 -1.71 1.24"]}, {"site": 4, "place": "added against the step", "nearest_atoms": "1 Ni of the terrace at 2.59 Å, 2 Ni of the foot at 2.64 Å and 2 Ni of the edge at 2.67 Å", "beyond_the_edge_ang": 2.25, "above_the_edge_ang": 0.21, "energy_relative_to_that_in_the_terrace_eV": {"r²SCAN+rVV10": -0.44, "PBEsol": -0.36, "RPBE": -0.38}, "moment_muB": {"r²SCAN+rVV10": 0.0, "PBEsol": 0.0, "RPBE": 0.0}, "neighbours_from_the_guest_ang": ["Ni 0.00 1.32 -2.23", "Ni 1.25 -0.82 -2.18", "Ni -1.25 -0.82 -2.18", "Ni 1.23 -2.35 -0.27", "Ni -1.23 -2.35 -0.27"]}, {"site": 5, "place": "added on the terrace, in an fcc hollow", "nearest_atoms": "3 Ni of the terrace at 2.58 to 2.59 Å", "above_the_terrace's_plane_ang": 2.12, "energy_relative_to_that_in_the_terrace_eV": {"r²SCAN+rVV10": 0.17, "PBEsol": 0.26, "RPBE": 0.03}, "change_in_the_work_function_eV": {"PBEsol": -0.59}, "moment_muB": {"r²SCAN+rVV10": 0.0, "PBEsol": 0.0, "RPBE": 0.0}, "neighbours_from_the_guest_ang": ["Ni -1.25 -0.71 -2.15", "Ni 1.25 -0.71 -2.15", "Ni 0.00 1.43 -2.15"]}, {"site": 6, "place": "added on the terrace, in an hcp hollow", "nearest_atoms": "3 Ni of the terrace at 2.58 to 2.59 Å", "above_the_terrace's_plane_ang": 2.12, "energy_above_this_place's_lowest_in_the_relaxations_eV": {"PBEsol": 0.01}, "moment_muB": {"PBEsol": 0.0}}], "clean_slab_in_PBEsol": {"work_function_eV": 5.05, "atom_of_the_terrace": {"neighbours_within_2.9_ang": 9, "filled_d_states'_centre_relative_to_the_Fermi_level_eV": -1.8}, "atom_of_the_foot": {"neighbours_within_2.9_ang": 10, "filled_d_states'_centre_relative_to_the_Fermi_level_eV": -1.86}, "atom_of_the_edge": {"neighbours_within_2.9_ang": 7, "filled_d_states'_centre_relative_to_the_Fermi_level_eV": -1.66}}, "bulk_lattices_ang": {"r²SCAN+rVV10": {"a": 3.47}, "PBEsol": {"a": 3.462}, "RPBE": {"a": 3.554}}, "bulk_moments_muB": {"r²SCAN+rVV10": 0.73, "PBEsol": 0.63, "RPBE": 0.66}, "run_times": ["r²SCAN+rVV10 fit of a bulk lattice, in VASP (1 atoms): 470 s on 16 vCPUs (AMD EPYC).", "PBEsol fit of a bulk lattice, in VASP (1 atoms): 123 s on 16 vCPUs (AMD EPYC).", "RPBE fit of a bulk lattice, in VASP (1 atoms): 62 s on 16 vCPUs (Intel Xeon).", "PBEsol relaxation of a slab, in VASP (28 atoms): 1,641 s on 16 vCPUs (AMD EPYC).", "PBEsol relaxation of a slab, in VASP, 6 runs (84 to 85 atoms): 1,296 to 6,044 s each on 32 vCPUs (AMD EPYC).", "PBEsol single point of a slab, in VASP, 6 runs (84 to 85 atoms): 2,839 to 4,563 s each on 32 vCPUs (AMD EPYC, Intel Xeon).", "r²SCAN+rVV10 single point of a slab, in VASP, 5 runs (84 to 85 atoms): 6,162 to 8,469 s each on 32 vCPUs (AMD EPYC).", "RPBE single point of a slab, in VASP, 5 runs (84 to 85 atoms): 2,818 to 5,045 s each on 32 vCPUs (AMD EPYC, Intel Xeon)."]}